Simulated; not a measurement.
{"formula": "Pt4Cu3Ga", "space_group": "I4/mmm", "property": "plasma frequency and Fermi velocity", "method": {"name": "r²SCAN", "program": "The DFT code and BoltzTraP2 26.3.1", "known_error": "In our tests on 28 metals, its plasma frequencies missed the measured ones by 13% in the median and were mostly too high, most of all in the magnets Fe and FeSn, at 1.7 and 2.6 times the measured."}, "notes": ["BoltzTraP2 interpolated the bands from 3159 irreducible k-points. The sums over the Fermi surface are at 300 K, without spin–orbit coupling. The plasma frequency is Drude's, unscreened. All electrons are taken to have one mean free path λ, which isn't calculated. Correlations that make electrons heavier are left out."], "caution": "The crystal's structure or ground state is in some doubt; see the notes after the results.", "values": {"plasma_frequency_eV": 5.45, "rms_fermi_velocity_1e5_m_per_s": 6.54, "resistivity_times_mean_free_path_1e-16_ohm_m2": 11.6, "lowest_plasma_frequency_eV": 5.34, "highest_plasma_frequency_eV": 5.67, "resistivity_times_mean_free_path_along_best_axis_1e-16_ohm_m2": 11.3, "resistivity_times_mean_free_path_along_worst_axis_1e-16_ohm_m2": 11.7}, "structure": {"cell": {"a": 3.981, "c": 13.802}, "sites": [["Pt", "8g", 0, 0.5, 0.1244], ["Cu", "2a", 0, 0, 0], ["Cu", "4e", 0, 0, 0.2493], ["Ga", "2b", 0, 0, 0.5]], "relaxed_in": "r²SCAN", "starting_structure": "a guess, made by putting other elements into another crystal's structure, and relaxing or resizing it with learned potentials"}, "ground_state": {"method": "r²SCAN", "program": "dft", "energy_above_hull_meV_per_atom": 0, "magnetic_order": "none"}, "notes_on_the_results": {"notes": ["The plasma frequency is 5.34 eV in the ab plane and 5.67 along c, with a root mean square of 5.45. On their own k-mesh, these sums have 0.36 states per eV and atom at the Fermi level.", "The resistivity times λ is 11.7 × 10⁻¹⁶ Ω m² in the ab plane and 11.3 along c, with a harmonic mean of 11.6.", "The remaining notes are on the crystal's structure and ground state.", "Learned potentials relaxed some other structures of this formula and put them higher, and DFT didn't calculate them, so one may still be lower."]}, "run_times": {"this_property": ["r²SCAN single point with band energies, 2 runs (8 atoms, 400 k-points): 9 s (bands at 87 k-points) and 12 s (bands at 180 k-points) on 4 vCPUs (AMD EPYC).", "r²SCAN single point with band energies, 10 runs (8 atoms, 400 k-points): from 12 s (bands at 592 k-points) to 24 s (bands at 525 k-points) on 16 vCPUs, summing to 2.6 min.", "BoltzTraP2, band interpolation and Boltzmann transport, 5 runs (8 atoms): from 11 s (5 bands, 87 irreducible k-points) to 2.0 min (5 bands, 3,159 irreducible k-points) on 4 vCPUs (AMD EPYC), summing to 3.0 min.", "Together these used 55 vCPU-minutes."]}}